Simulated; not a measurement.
{"property": "binding of a point defect to a dislocation", "host": "Nb", "host_structure": "bcc", "dislocation": "1/2⟨111⟩ screw dislocation", "burgers_vector": "1/2⟨111⟩, 2.83 Å long", "line": "⟨111⟩", "defect": "Si in place of Nb", "series": ["Substitutes for Nb, and its vacancy, at the 1/2⟨111⟩ screw dislocation in Nb, by defect", "Si in place of Nb at the dislocations of Nb, by dislocation", "Substitutional Si at the 1/2⟨111⟩ screw dislocation in bcc elements, by host"], "definition": "The defect's energy in the perfect crystal less that at its best place found at the core, each over the same cell without it, so that a positive value means attraction. The defect is defined by the atoms added and removed, and may take any shape.", "cell": "A periodic cell of 405 atoms, 8.5 Å long along the line, has two straight dislocations of opposite sign. Each lies 20 Å from the nearest other, and the cell was strained to cancel its mean normal stresses across the line, which leaves shear stresses of up to 0.1 GPa. One dislocation takes the defect.", "method": "Plane-wave PAW DFT in our DFT code, at 0 K, with no vibrations or spin–orbit coupling. Every run has a cutoff of 330 eV (the middle of its fade, and below the program's default for many elements) and Gaussian smearing of 0.25 eV. PBEsol relaxed the structures, at its own lattice. The values in r²SCAN and RPBE are single points on those, scaled to each one's own volume. Each supercell's energy follows our DFT code's search for lower electronic states, magnetic ones included. The reference is a perfect supercell of 216 atoms with the same length along the line. Forces are under 0.02 eV/Å, with the atoms over 11 Å across the line from the defect held, on a 1×1×2 k-mesh that is shifted by a quarter step. Half-shifted meshes of 2×2×7 and 3×3×7 in the two cells, run from the same moments with no new search, change PBEsol's binding by +0.06 eV, which is added to each method's value. They also decide between places within 0.08 eV.", "search": "At the core the learned potential PET-MAD made 31 relaxations, from unlike sites and from random leaps. DFT relaxed 4 structures: the lowest of those and some sites picked for their strain or bonding. The perfect crystal was searched likewise, with 1 in DFT.", "known_errors": "This kind of calculation narrowly missed its check against measurements. r²SCAN gave 9 of 13 bindings within a factor of 1.5 (median error 18%), while H in Al, N in Fe, O in Ta and Ag in Al were 36 to 70% too weak. Differences between like cases had 13 of 16 signs right, but a median error of 53%, where 50% was allowed. That covers only the hosts Al, Fe, Ni, Cu, Ag, Ta and W. In a test with embedded-atom potentials, this cell bound a vacancy 1% more strongly in W and 7% more strongly in Fe than a cell over twice as wide. In 5 DFT repeats, a line at least half as long again changed the binding by 0.015 eV (3%) on average. In 11 random cases, a search twice as wide and from another seed changed none by over 0.03 eV (3%). On nine bindings in Al, Cu, Mo and W, eight of them in smaller cells, r²SCAN in VASP differed by 0.012 eV (2%) on average, and by at most 0.035 eV (9%). On 27 in Al, Nb and Ta it differed by 0.029 eV (4%) on average, and most for Fe, whose moments differed too: by 0.12 eV (14%) in Ta, and by 0.23 eV in Nb, where our DFT code found no binding. In 58 tests of r²SCAN, PBEsol and RPBE on small cells, these settings gave forces within 0.5% of those at 600 eV with the default cores.", "binding_energy_eV": {"PBEsol": 0.2, "r²SCAN": 0.25, "RPBE": 0.26}, "agreement": "All find attraction. They span 0.06 eV, or 25% of their mean size.", "by_place": {"about": "PBEsol's binding at each unlike place that it relaxed, on the relaxations' mesh, plus the finer meshes' change of the best place's binding. So the other rows can be 0.1 eV off.", "columns": ["x from the core's middle (Å)", "y", "the clean site's volume (% over the crystal's)", "nearest atoms", "binding (eV)"], "rows": [[-2.7, 1.8, 0.8, "12 Nb at 2.68–3.17 Å", 0.2], [-1.2, -0.8, 2.8, "12 Nb at 2.68–3.23 Å", 0.15], [9.7, -9.7, 0.1, "14 Nb at 2.78–3.27 Å", 0.06, "between the dislocations"], [1.5, 8.8, -0.6, "14 Nb at 2.74–3.33 Å", 0.0]]}, "structures_in_PBEsol": {"about": "Of the main states. Atoms are given in Å from the guest, with z along the line, and at the core y normal to {110}. The crystal's nearest neighbours are 2.83 Å apart. A Löwdin charge depends on its basis, and suits only a comparison of the two places.", "clean_core": {"atoms_unlike_the_crystal's_by_common_neighbour_analysis_in_2.83_ang_of_line": {"other": 3}}, "at_the_core": {"ang_from_the_core's_middle": 3.3, "clean_site's_Voronoi_volume_percent_over_the_crystal's": 0.8, "nearest_atoms": "12 Nb at 2.68–3.17 Å", "ang_off_its_site": 0.17, "host_atoms_that_moved_over_0.3_bonds": 0, "Lowdin_charge_e": -0.36, "moment_added_to_the_cell_muB": 0.0, "atoms": ["Si 0.00 0.00 0.00", "Nb -2.54 -0.06 -0.85", "Nb -1.16 2.27 0.85", "Nb 0.20 -0.15 2.74", "Nb 0.22 -0.11 -2.75", "Nb 2.75 -0.11 0.36", "Nb 1.45 -2.35 -0.33", "Nb -1.16 -2.38 1.31", "Nb 1.51 2.18 -1.30", "Nb -1.17 -2.33 -1.51", "Nb 1.47 2.16 1.51", "Nb -2.46 -0.07 1.98", "Nb -1.12 2.22 -1.98", "Nb 2.97 -0.12 -2.51", "Nb 1.56 -2.55 2.53"]}, "in_the_perfect_crystal": {"nearest_atoms": "14 Nb at 2.80–3.22 Å", "ang_off_its_site": 0.0, "host_atoms_that_moved_over_0.3_bonds": 0, "Lowdin_charge_e": -0.37, "moment_added_to_the_cell_muB": 0.0, "atoms": ["Si 0.00 0.00 0.00", "Nb 0.00 0.00 2.80", "Nb 0.00 0.00 -2.80", "Nb 1.33 -2.30 -0.94", "Nb -1.32 2.30 0.93", "Nb 2.65 0.00 0.94", "Nb -2.65 0.00 -0.94", "Nb -1.33 -2.30 0.94", "Nb 1.33 2.30 -0.94", "Nb 2.62 0.00 -1.86", "Nb -1.31 -2.27 -1.86", "Nb -2.62 0.00 1.86", "Nb 1.31 -2.27 1.86", "Nb 1.31 2.27 1.86", "Nb -1.31 2.27 -1.86"]}}, "run_times": ["PBEsol relaxation of the host alone in the dipole's cell, with a search for lower electronic states, in our DFT code (405 atoms): 86 s on one H200.", "a search of a defect's sites and shapes, with the learned potential PET-MAD, 2 runs (216 to 405 atoms): 54 to 115 s each on 16 vCPUs (AMD EPYC, Intel Xeon).", "PBEsol relaxation of the defect in the dipole's cell, with a search for lower electronic states, in our DFT code, 4 runs (405 atoms): 75 to 94 s each on one H100.", "PBEsol single point of the host alone in the dipole's cell, on a finer mesh, in our DFT code (405 atoms): 27 s on one H200.", "PBEsol single point of the defect in the dipole's cell, on a finer mesh, in our DFT code, 2 runs (405 atoms): 30 to 31 s each on one H100.", "r²SCAN single point of the defect in the dipole's cell, with a search for lower electronic states, in our DFT code (405 atoms): 122 s on one H100.", "r²SCAN single point of the host alone in the dipole's cell, with a search for lower electronic states, in our DFT code (405 atoms): 124 s on one H100.", "RPBE single point of the defect in the dipole's cell, with a search for lower electronic states, in our DFT code (405 atoms): 70 s on one H100.", "RPBE single point of the host alone in the dipole's cell, with a search for lower electronic states, in our DFT code (405 atoms): 76 s on one H200.", "PBEsol relaxation of the host alone in the perfect supercell, with a search for lower electronic states, in our DFT code (216 atoms): 707 s on 16 vCPUs (AMD EPYC).", "PBEsol relaxation of the defect in the perfect supercell, with a search for lower electronic states, in our DFT code (216 atoms): 28 s on one H100.", "PBEsol single point of the host alone in the perfect supercell, on a finer mesh, in our DFT code (216 atoms): 22 s on one H200.", "PBEsol single point of the defect in the perfect supercell, on a finer mesh, in our DFT code (216 atoms): 20 s on one H100.", "r²SCAN single point of the defect in the perfect supercell, with a search for lower electronic states, in our DFT code (216 atoms): 47 s on one H100.", "r²SCAN single point of the host alone in the perfect supercell, with a search for lower electronic states, in our DFT code (216 atoms): 1,597 s on 16 vCPUs (AMD EPYC).", "RPBE single point of the defect in the perfect supercell, with a search for lower electronic states, in our DFT code (216 atoms): 26 s on one H100.", "RPBE single point of the host alone in the perfect supercell, with a search for lower electronic states, in our DFT code (216 atoms): 891 s on 16 vCPUs (AMD EPYC)."]}